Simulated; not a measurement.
{"series": "Ordered monolayers: R = undecyl; bare GaN(10-10); 4.06 molecules per nm²", "what_changes": "the head", "about": "These values are gathered from the members' own records, and the series may have further members that aren't given here. A pair of members is compared in the methods that have both. The methods disagree on it if two put it in opposite orders, each by more than any stated margin, and it's otherwise too close to tell if one is within that margin. Signs are counted likewise. A percentage is null where the mean size is within the margin. Agreement between methods doesn't show that they're right.", "quantities": [{"quantity": "the energy of the equation, per molecule, in eV", "methods_and_checks": ["Plane-wave PAW DFT in VASP 6.6.1, at 0 K with no vibrations. rev-vdW-DF2 relaxed the structures, and r²SCAN+rVV10, optB88-vdW and BEEF-vdW are single points on those. These calculations missed our marks against measured monolayers, as their changes of work function are off by 69 to 87%, mostly too negative, and their energies are unchecked. A second, harder search of 55 random layers found a packing over 0.1 eV lower for 3 of them, by up to 0.3 eV (16%). It moved their changes of work function, which depend strongly on the packing, by about 0.14 eV (12%) on average, and by up to 1.6 eV."], "members": [{"member": "R–COOH → RCOO* + H*", "rev-vdW-DF2": -3.88, "r²SCAN+rVV10": -4.15, "optB88-vdW": -4.38, "BEEF-vdW": -3.58}, {"member": "R–PO(OH)₂ → RPO₃H* + H*", "note": "Protons moved as it relaxed. In each cell the molecules have given 3 to the face, where by the equation they give 2. The values are of the relaxed structure.", "rev-vdW-DF2": -5.1, "r²SCAN+rVV10": -5.45, "optB88-vdW": -5.64, "BEEF-vdW": -4.62}], "agreement": {"margin": 0.1, "all methods": {"on_each_member's_sign": {"agree": 2, "disagree": 0}, "on_each_pair's_order": {"agree": 1, "disagree": 0}}, "r²SCAN+rVV10 against rev-vdW-DF2": {"on_each_member's_sign": {"agree": 2, "disagree": 0}, "on_each_pair's_order": {"agree": 1, "disagree": 0}, "mean_difference": -0.31, "mean_absolute_difference_as_percent_of_the_mean_size": 6.9, "mean_absolute_difference_in_changes_between_members_as_percent_of_their_mean_size": 6.6}, "optB88-vdW against rev-vdW-DF2": {"on_each_member's_sign": {"agree": 2, "disagree": 0}, "on_each_pair's_order": {"agree": 1, "disagree": 0}, "mean_difference": -0.52, "mean_absolute_difference_as_percent_of_the_mean_size": 11.6, "mean_absolute_difference_in_changes_between_members_as_percent_of_their_mean_size": 3.3}, "BEEF-vdW against rev-vdW-DF2": {"on_each_member's_sign": {"agree": 2, "disagree": 0}, "on_each_pair's_order": {"agree": 1, "disagree": 0}, "mean_difference": 0.39, "mean_absolute_difference_as_percent_of_the_mean_size": 8.7, "mean_absolute_difference_in_changes_between_members_as_percent_of_their_mean_size": 14.8}}}, {"quantity": "the change of work function, in eV", "methods_and_checks": ["Plane-wave PAW DFT in VASP 6.6.1, at 0 K with no vibrations. rev-vdW-DF2 relaxed the structures, and r²SCAN+rVV10, optB88-vdW and BEEF-vdW are single points on those. These calculations missed our marks against measured monolayers, as their changes of work function are off by 69 to 87%, mostly too negative, and their energies are unchecked. A second, harder search of 55 random layers found a packing over 0.1 eV lower for 3 of them, by up to 0.3 eV (16%). It moved their changes of work function, which depend strongly on the packing, by about 0.14 eV (12%) on average, and by up to 1.6 eV."], "members": [{"member": "R–COOH → RCOO* + H*", "rev-vdW-DF2": -0.84, "r²SCAN+rVV10": -0.79, "optB88-vdW": -0.83, "BEEF-vdW": -0.71}, {"member": "R–PO(OH)₂ → RPO₃H* + H*", "note": "Protons moved as it relaxed. In each cell the molecules have given 3 to the face, where by the equation they give 2. The values are of the relaxed structure.", "rev-vdW-DF2": 0.49, "r²SCAN+rVV10": 0.61, "optB88-vdW": 0.51, "BEEF-vdW": 0.67}], "agreement": {"margin": 0.3, "all methods": {"on_each_member's_sign": {"agree": 2, "disagree": 0}, "on_each_pair's_order": {"agree": 1, "disagree": 0}}, "r²SCAN+rVV10 against rev-vdW-DF2": {"on_each_member's_sign": {"agree": 2, "disagree": 0}, "on_each_pair's_order": {"agree": 1, "disagree": 0}, "mean_difference": 0.085, "mean_absolute_difference_as_percent_of_the_mean_size": 12.8, "mean_absolute_difference_in_changes_between_members_as_percent_of_their_mean_size": 5.3}, "optB88-vdW against rev-vdW-DF2": {"on_each_member's_sign": {"agree": 2, "disagree": 0}, "on_each_pair's_order": {"agree": 1, "disagree": 0}, "mean_difference": 0.015, "mean_absolute_difference_as_percent_of_the_mean_size": 2.3, "mean_absolute_difference_in_changes_between_members_as_percent_of_their_mean_size": 0.8}, "BEEF-vdW against rev-vdW-DF2": {"on_each_member's_sign": {"agree": 2, "disagree": 0}, "on_each_pair's_order": {"agree": 1, "disagree": 0}, "mean_difference": 0.155, "mean_absolute_difference_as_percent_of_the_mean_size": 23.3, "mean_absolute_difference_in_changes_between_members_as_percent_of_their_mean_size": 3.8}}}]}